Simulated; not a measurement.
{"material": "P2₁/c TaON(100) on Pnma Cd₂GeAs₄(001)", "family": "junctions of semiconductors and insulators", "design": {"substrate": "Cd2GeAs4", "film": "TaON", "fit": 1}, "method": "One abrupt interface between two stoichiometric slabs in vacuum, at 0 K, with the film strained to the substrate. Indices are on the axes of each space group's standard setting. Each crystal was relaxed beforehand in r²SCAN+rVV10 in VASP. The learned potential PET-MAD ranked its faces and endings, and with D3 chose the arrangement, and but for magnetic metals and some other magnets set the film's thinning and inner displacements and each slab's far face, which DFT holds as they are. r²SCAN+rVV10 in our DFT code (PAW, 480 eV, dipole correction) relaxed up to 6 Å on each side of the interface, and the same atoms of each slab alone, for up to three pairs of endings. The values are those of the pair with the highest work of separation less the cost of its two cuts, which is the potential's less what the bare slabs gain in DFT. Band edges are those of the unstrained bulk crystals in HSE06, plus any spin–orbit shift, lined up by the atoms' potentials in each slab's middle, and followed to the interface along any field there. The spin–orbit shifts of Cd₂GeAs₄ and TaON are from r²SCAN in VASP.", "check_against_measurements": {"summary": "The valence offsets were compared with published measurements on 103 pairs, whatever face was measured, and the conduction offsets on 40, many of them derived from measured gaps. They were 0.91 and 0.93 eV off (root mean square). Half of the valence offsets were within 0.38 eV, but 19 missed by over 1 eV, and the worst by 3.9 eV. Sorted afterwards, those with a face that is said to be made neutral by a partly filled plane, or with a warning of a field, did no better than predicting no change, and those with a gap of over 6 eV were about 1.2 eV off. The work and the dipole are unchecked. About a fifth of the library was added after this comparison: most of its magnets, ordered alloys and semimetals, every crystal of over 24 atoms, and those with Pr, Nd or a noble gas.", "properties": {"valence offset": {"bar": "missed, with a mean error in a change of 0.92 eV, against a bar of 0.35 and 1.76 for predicting no change", "least_change_taken_as_resolved": "0.95 eV"}, "conduction offset": {"bar": "missed, with a mean error in a change of 0.70 eV, against a bar of 0.35 and 1.42 for predicting no change", "least_change_taken_as_resolved": "0.95 eV"}}}, "warnings": ["Only those faces of Cd₂GeAs₄ that have small cells were tried, so it may have one of lower energy.", "Nothing tests how far the two crystals would react in time, or whether this interface could be grown. Other faces, endings or oxygen contents can give very different values."], "caution": "Some of these results are doubtful; see the notes after them.", "substrate": {"formula": "Cd2GeAs4", "space_group": "Pnma", "lattice_lengths_A": [7.23, 7.416, 12.73], "face": "(001)", "cells_in_the_ending": 1, "outer_planes_before_relaxing": "As₂, Cd₂ at 0.6 Å, GeAs at 1.2 Å, As at 1.7 Å", "on_the_relaxed_bare_face": "each element's outermost atom lies at a depth of 0.0 Å for As, 1.2 Å for Cd and 1.3 Å for Ge", "hse06_gap_eV": 0.73, "r2scan_rvv10_gap_without_spin_orbit_coupling_eV": 0.57, "spin_orbit_coupling_included": true, "bare_ionisation_energy_eV": 4.81, "bare_electron_affinity_eV": 4.08}, "film": {"formula": "TaON", "space_group": "P2_1/c", "lattice_lengths_A": [4.957, 5.031, 5.174], "face": "(100)", "cells_in_the_ending": 1, "outer_planes_before_relaxing": "O₂, Ta₂ at 1.1 Å, N₂ at 1.9 Å, N₂ at 2.4 Å", "on_the_relaxed_bare_face": "each element's outermost atom lies at a depth of 0.0 Å for O, 1.1 Å for Ta and 1.7 Å for N", "note": "The lattice lengths are the unstrained crystal's, and the bare levels the strained film's.", "hse06_gap_eV": 3.08, "r2scan_rvv10_gap_without_spin_orbit_coupling_eV": 2.31, "spin_orbit_coupling_included": true, "bare_ionisation_energy_eV": 7.82, "bare_electron_affinity_eV": 4.74}, "fit": "2 cells of TaON(100) on 1 of Cd₂GeAs₄(001), with [01-1] along [100], in 53.6 Å² and 152 atoms; the film is strained by +3.4% and −0.4% in the plane and −0.8% along its normal", "values": {"valence_offset_eV": -2.43, "conduction_offset_eV": -0.09, "work_of_separation_J_per_m2": 0.65, "shortest_distance_across_A": 2.32, "interface_dipole_eV": 0.57, "alignment": "between types I and II, as the two conduction edges are nearly level"}, "standard_errors": {}, "definitions": {"valence_offset_eV": "The film's valence edge less the substrate's.", "conduction_offset_eV": "The film's conduction edge less the substrate's.", "work_of_separation_J_per_m2": "The energy to part the interface into two relaxed slabs, with the film still strained.", "shortest_distance_across_A": "The shortest distance between an atom of the substrate and one of the film.", "interface_dipole_eV": "How far joining raises the film's levels against the substrate's, from where a common vacuum level puts them."}, "search": ["the learned potential PET-MAD, with D3's dispersion, relaxed 32 placings, and has a work of separation of 0.72 J/m² for this one", "Cd₂GeAs₄ ends, before relaxing and in one cell of its face, in As₂, Cd₂ at 0.6 Å, GeAs at 1.2 Å, As at 1.7 Å", "TaON ends, before relaxing and in one cell of its face, in O₂, Ta₂ at 1.1 Å, N₂ at 1.9 Å, N₂ at 2.4 Å"], "other_endings": [], "bonding": "shortest distance across 2.32 Å (O–Cd, the film's atom first); contacts within 1.17 times their covalent radii and 0.7 Å of both atoms' shortest: O–Cd 3.7 per nm² at 2.32–2.34 Å, Ta–As 3.7 per nm² at 2.76–2.79 Å", "structure": {"cell_A": [[7.23, 0.0, 0.0], [0.0, 7.416, 0.0], [0.0, 0.0, 57.6]], "symbols": "As As Cd Cd Ge As As As As Ge Cd Cd As As As As Cd Cd Ge As As As As Ge Cd Cd As As As As Cd Cd Ge As As As As Ge Cd Cd As As As As Cd Cd Ge As As As As Ge Cd Cd As As O O Ta Ta N N N N Ta Ta O O O O Ta Ta N N N N Ta Ta O O O O Ta Ta N N N N Ta Ta O O O O Ta Ta N N N N Ta Ta O O O O Ta Ta N N N N Ta Ta O O O O Ta Ta N N N N Ta Ta O O O O Ta Ta N N N N Ta Ta O O O O Ta Ta N N N N Ta Ta O O", "substrate_atoms": 56, "positions_from_the_learned_potential_A": [[0.28, 3.78, 6.89], [0.27, 7.35, 6.88], [2.63, 0.0, 8.02], [2.63, 3.7, 8.03], [6.76, 1.86, 8.19], [6.48, 5.56, 8.23], [4.38, 1.85, 8.77], [2.92, 5.56, 9.94], [0.81, 1.85, 10.31], [0.54, 5.56, 10.34], [4.31, 0.21, 10.96], [4.31, 3.51, 10.96], [6.9, 3.62, 11.54], [6.9, 0.08, 11.54], [3.29, 3.61, 13.42], [3.29, 0.1, 13.42], [0.67, 0.19, 13.99], [0.67, 3.52, 13.99], [4.19, 5.56, 14.59], [4.44, 1.85, 14.66], [6.56, 5.56, 15.13], [0.68, 1.85, 16.16], [2.79, 5.56, 16.63], [3.04, 1.85, 16.7], [6.56, 7.23, 17.3], [6.56, 3.9, 17.3], [3.94, 3.81, 17.87], [3.94, 7.32, 17.87], [0.33, 3.81, 19.78], [0.33, 7.32, 19.78], [2.95, 7.23, 20.36], [2.95, 3.9, 20.36], [6.65, 1.85, 20.96], [6.4, 5.56, 21.03], [4.29, 1.85, 21.5], [2.94, 5.56, 22.52], [0.83, 1.85, 22.99], [0.58, 5.56, 23.06], [4.28, 0.19, 23.67], [4.28, 3.52, 23.67], [6.91, 3.61, 24.24], [6.91, 0.1, 24.24], [3.22, 3.73, 26.1], [3.26, 0.21, 26.09], [0.63, 0.14, 26.73], [0.64, 3.44, 26.74], [4.16, 5.68, 27.25], [4.4, 1.99, 27.33], [6.53, 5.47, 27.76], [0.69, 1.75, 28.94], [2.81, 5.91, 29.29], [3.08, 1.93, 29.42], [6.97, 6.83, 30.03], [6.17, 3.57, 29.82], [3.65, 4.02, 30.48], [4.32, 0.04, 30.42], [0.34, 2.29, 50.69], [5.93, 0.28, 50.72], [4.4, 0.19, 49.56], [0.27, 0.74, 49.57], [2.26, 0.42, 48.98], [0.49, 5.94, 48.98], [0.6, 2.33, 48.24], [5.96, 0.53, 48.24], [2.13, 6.23, 47.65], [6.16, 5.81, 47.63], [6.53, 4.19, 46.53], [0.54, 6.63, 46.53], [6.56, 1.73, 45.87], [5.37, 6.67, 45.87], [3.74, 7.13, 44.78], [7.0, 0.08, 44.79], [1.68, 7.27, 44.05], [7.16, 5.36, 44.06], [0.04, 1.78, 43.52], [5.4, 7.39, 43.5], [1.59, 5.62, 42.79], [5.56, 5.25, 42.78], [2.35, 7.32, 41.66], [7.2, 6.04, 41.66], [6.02, 1.14, 41.05], [4.79, 6.12, 41.06], [6.78, 2.83, 39.93], [6.43, 6.91, 39.94], [1.1, 6.68, 39.2], [6.58, 4.77, 39.21], [6.69, 1.19, 38.67], [4.83, 6.8, 38.66], [1.01, 5.03, 37.94], [1.37, 0.96, 37.93], [1.81, 6.72, 36.83], [6.62, 5.48, 36.82], [5.42, 0.56, 36.18], [0.59, 1.81, 36.18], [6.2, 2.24, 35.08], [5.84, 6.34, 35.08], [0.56, 6.12, 34.45], [2.43, 0.48, 34.47], [6.11, 0.6, 33.79], [4.28, 6.19, 33.7], [0.42, 4.54, 33.2], [0.86, 0.4, 33.21], [0.78, 6.32, 31.95], [6.25, 4.46, 31.9], [3.96, 6.0, 50.69], [2.31, 3.99, 50.72], [0.79, 3.9, 49.56], [3.88, 4.45, 49.57], [5.88, 4.13, 48.98], [4.1, 2.23, 48.98], [4.21, 6.03, 48.24], [2.34, 4.24, 48.24], [5.74, 2.52, 47.65], [2.54, 2.1, 47.63], [2.92, 0.48, 46.53], [4.15, 2.92, 46.53], [2.95, 5.44, 45.87], [1.75, 2.97, 45.87], [0.13, 3.42, 44.78], [3.39, 3.79, 44.79], [5.29, 3.56, 44.05], [3.54, 1.65, 44.06], [3.65, 5.49, 43.52], [1.79, 3.69, 43.5], [5.2, 1.91, 42.79], [1.94, 1.55, 42.78], [5.97, 3.61, 41.66], [3.58, 2.34, 41.66], [2.41, 4.85, 41.05], [1.17, 2.42, 41.06], [3.17, 6.54, 39.93], [2.81, 3.2, 39.94], [4.72, 2.97, 39.2], [2.97, 1.06, 39.21], [3.08, 4.9, 38.67], [1.21, 3.1, 38.66], [4.63, 1.32, 37.94], [4.98, 4.66, 37.93], [5.41, 3.03, 36.82], [3.0, 1.79, 36.83], [1.84, 4.26, 36.17], [4.22, 5.53, 36.17], [2.63, 5.94, 35.08], [2.23, 2.64, 35.1], [4.14, 2.43, 34.41], [6.02, 4.23, 34.41], [2.49, 4.32, 33.73], [0.62, 2.53, 33.79], [3.99, 0.77, 33.08], [4.46, 3.99, 33.1], [4.8, 2.32, 32.07], [2.3, 1.14, 32.09]], "relaxed_positions_A": [[0.28, 3.78, 6.89], [0.27, 7.35, 6.88], [2.63, 0.0, 8.02], [2.63, 3.7, 8.03], [6.76, 1.86, 8.19], [6.48, 5.56, 8.23], [4.38, 1.85, 8.77], [2.92, 5.56, 9.94], [0.81, 1.85, 10.31], [0.54, 5.56, 10.34], [4.31, 0.21, 10.96], [4.31, 3.51, 10.96], [6.9, 3.62, 11.54], [6.9, 0.08, 11.54], [3.29, 3.61, 13.42], [3.29, 0.1, 13.42], [0.67, 0.19, 13.99], [0.67, 3.52, 13.99], [4.19, 5.56, 14.59], [4.44, 1.85, 14.66], [6.56, 5.56, 15.13], [0.68, 1.85, 16.16], [2.79, 5.56, 16.63], [3.04, 1.85, 16.7], [6.56, 7.23, 17.3], [6.56, 3.9, 17.3], [3.94, 3.81, 17.87], [3.94, 7.32, 17.87], [0.33, 3.81, 19.78], [0.33, 7.32, 19.78], [2.95, 7.23, 20.36], [2.95, 3.9, 20.36], [6.65, 1.85, 20.96], [6.4, 5.56, 21.03], [4.29, 1.85, 21.5], [2.94, 5.56, 22.52], [0.83, 1.85, 22.99], [0.58, 5.56, 23.06], [4.28, 0.19, 23.67], [4.28, 3.52, 23.67], [6.91, 3.61, 24.24], [6.91, 0.1, 24.24], [3.26, 3.72, 26.13], [3.28, 0.22, 26.11], [0.64, 0.26, 26.72], [0.66, 3.42, 26.73], [4.19, 5.68, 27.26], [4.43, 1.97, 27.36], [6.59, 5.53, 27.72], [0.73, 1.78, 29.01], [2.83, 5.9, 29.31], [3.12, 1.92, 29.45], [6.94, 6.91, 30.01], [6.27, 3.7, 29.76], [3.74, 4.03, 30.48], [4.32, 0.02, 30.5], [0.32, 2.28, 50.75], [5.91, 0.27, 50.78], [4.38, 0.18, 49.63], [0.25, 0.73, 49.64], [2.24, 0.4, 49.05], [0.47, 5.93, 49.05], [0.58, 2.31, 48.31], [5.94, 0.52, 48.31], [2.11, 6.21, 47.71], [6.14, 5.79, 47.7], [6.51, 4.18, 46.6], [0.52, 6.61, 46.59], [6.54, 1.72, 45.94], [5.35, 6.66, 45.94], [3.72, 7.12, 44.84], [6.98, 0.07, 44.85], [1.66, 7.26, 44.11], [7.14, 5.35, 44.12], [0.02, 1.76, 43.58], [5.38, 7.38, 43.57], [1.57, 5.61, 42.85], [5.54, 5.24, 42.84], [2.33, 7.3, 41.73], [7.18, 6.03, 41.73], [6.0, 1.12, 41.12], [4.76, 6.11, 41.12], [6.76, 2.82, 39.99], [6.41, 6.89, 40.0], [1.08, 6.67, 39.26], [6.56, 4.76, 39.28], [6.67, 1.17, 38.73], [4.81, 6.79, 38.72], [0.99, 5.02, 38.01], [1.35, 0.94, 37.99], [1.8, 6.71, 36.91], [6.61, 5.48, 36.89], [5.39, 0.54, 36.27], [0.56, 1.79, 36.27], [6.17, 2.23, 35.16], [5.82, 6.32, 35.15], [0.55, 6.11, 34.53], [2.41, 0.47, 34.57], [6.08, 0.57, 33.88], [4.23, 6.18, 33.79], [0.38, 4.51, 33.26], [0.81, 0.36, 33.28], [0.75, 6.32, 32.02], [6.25, 4.41, 31.97], [3.93, 5.99, 50.75], [2.29, 3.97, 50.78], [0.77, 3.89, 49.63], [3.86, 4.44, 49.64], [5.86, 4.11, 49.05], [4.08, 2.22, 49.05], [4.19, 6.02, 48.31], [2.32, 4.23, 48.31], [5.72, 2.5, 47.71], [2.52, 2.08, 47.7], [2.9, 0.47, 46.6], [4.13, 2.91, 46.59], [2.93, 5.42, 45.94], [1.73, 2.95, 45.94], [0.11, 3.41, 44.84], [3.37, 3.78, 44.85], [5.27, 3.55, 44.11], [3.52, 1.64, 44.12], [3.63, 5.47, 43.58], [1.77, 3.67, 43.57], [5.18, 1.9, 42.85], [1.92, 1.53, 42.84], [5.95, 3.59, 41.73], [3.56, 2.32, 41.73], [2.38, 4.83, 41.12], [1.15, 2.4, 41.12], [3.15, 6.53, 39.99], [2.79, 3.19, 40.0], [4.7, 2.96, 39.26], [2.94, 1.05, 39.28], [3.06, 4.88, 38.73], [1.19, 3.08, 38.72], [4.61, 1.31, 38.01], [4.96, 4.65, 37.99], [5.4, 3.02, 36.89], [2.98, 1.79, 36.91], [1.81, 4.24, 36.25], [4.19, 5.51, 36.26], [2.6, 5.93, 35.14], [2.21, 2.61, 35.17], [4.12, 2.42, 34.51], [6.0, 4.22, 34.49], [2.47, 4.29, 33.79], [0.58, 2.51, 33.86], [3.94, 0.74, 33.17], [4.43, 3.95, 33.15], [4.78, 2.3, 32.18], [2.27, 1.13, 32.21]], "largest_force_eV_per_A": 0.077}, "notes_on_the_results": {"warnings": ["The comparison with measurements had no search of the whole zone, and took every spin–orbit shift from r²SCAN, so it doesn't test how the edges of Cd₂GeAs₄ are found here."]}, "run_times": ["structure search with the learned potential PET-MAD and D3 (152 atoms): 513 s on 16 vCPUs (AMD EPYC).", "r²SCAN+rVV10 potentials and edges of a bulk crystal in our DFT code, 2 runs (12 to 28 atoms): 6 to 20 s each on 16 vCPUs (AMD EPYC).", "HSE06 band edges of a bulk crystal in our DFT code (28 atoms): 53 s on 60 vCPUs (AMD EPYC).", "HSE06 band edges of a bulk crystal in our DFT code (12 atoms): 8 s on 16 vCPUs (AMD EPYC).", "r²SCAN+rVV10 relaxation of a slab in our DFT code, 3 runs (56 to 152 atoms): 58 to 738 s each on 16 vCPUs (AMD EPYC, Intel Xeon).", "r²SCAN+rVV10 single point of a slab in our DFT code, 3 runs (56 to 152 atoms): 75 to 489 s each on 16 vCPUs (Intel Xeon).", "HSE06 band edges of Cd₂GeAs₄, at listed points and over the zone, in our DFT code (28 atoms): 30 s on 16 vCPUs (AMD EPYC).", "HSE06 band edges of TaON, at listed points and over the zone, in our DFT code (12 atoms): 16 s on 16 vCPUs (Intel Xeon)."]}